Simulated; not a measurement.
{"property": "nucleation of a metal on a surface: a small cluster, flat against heaped", "metal": "Pt", "atoms": 2, "substrate": "bare AlN(10-10)", "series": ["Pt clusters on bare AlN(10-10), by the number of atoms", "Clusters of 2 atoms on bare AlN(10-10), by the metal", "Clusters of 2 Pt atoms, by the substrate"], "slab": "The slab was cut from the bulk crystal, with 4 bilayers and a bare, relaxed back. The lowest 2 are held. Its cell has 96 atoms.", "method": "Plane-wave PAW DFT, with a dipole correction, a 2×2 k-mesh and 0.03 eV of Gaussian smearing, from which the energies are extrapolated to none. r²SCAN+rVV10 (cutoff 570 eV) chose the structures. PBEsol (510 eV) and rev-vdW-DF2 (510 eV) relaxed those again wherever they give a value, with no wider search. All are on r²SCAN+rVV10's lattice. HSE06+D3(BJ) (510 eV) gives single points on r²SCAN+rVV10's structures. In the DFT code each final energy had a search for lower electronic states with collinear spins, which doesn't try every magnetic order. There is no spin–orbit, zero-point or thermal term, and no vibrations were calculated. The free atom is in each method's lowest state, which needn't be the real atom's.", "search": "The learned potentials PET-MAD-S v1.6.0 and PET-OMat-S v1.0.0 (with D3) and a third one relaxed 350 random, grown and altered starts, and any that split or came within 4.3 Å of its periodic image was dropped. r²SCAN+rVV10 at 450 eV on a 1×1 k-mesh shifted off Γ began to relax 12 of their low structures, and went on with 4, of which 2 had the full settings. A potential also chose some of the relaxations' steps, but every structure here ends on DFT's own forces (at most 0.06 eV/Å, or 0.08 in the other relaxed methods).", "definitions": "A cluster is heaped if an atom sits on top of others, or stands over 1.2 Å above one and clearly further from the slab, so an upright one counts. Any other is called flat, and can be tilted, puckered or even three-dimensional. Either may be a saddle. One under which a bond of the slab has parted counts apart, as reacted. Reactions, alloying and defects weren't searched for. But for their difference, the energies are of the lower of flat and heaped, and a positive binding is a gain.", "known_errors": "This method missed our own marks against measurements. In r²SCAN+rVV10, dimers' binding on metals had a median error of 47% (0.09 eV; always guessing the measured median gives 34%), too strong in 6 of 14, with the right sign in 10 of 11 changes over 0.1 eV. Lone atoms' binding, nearly all on metals, had a median error of 26% (0.53 eV; always guessing the measured median gives 15%), too strong in 21 of 26, with the right sign in 48 of 62 changes over 0.1 eV. Whether the flat cluster of six is the lower gave the observed wetting in 50 of 59 pairs, and wrongly said 'wets' in 9 and 'does not wet' in 0, while guessing that metals alone are wetted gets 50. No nitride, silica or passivated face was among these. A search of twice the effort from another seed, on 25 random pairs of this sort, ended over 0.1 eV lower for 8 of 129 structures and as much higher for 1 (by at most 1.2 eV, or 11% of that one's binding against free atoms). It found 6 forms that the first hadn't, and missed 3. With a denser mesh (and a metal one layer thicker) or a wider sheet, the binding per atom of 12 clusters of four against free atoms moved by at most 0.09 eV (2%). Heaped less flat moved by at most 0.11 eV (10% of its mean size), but for one case whose new search missed the lowest heap, by 2.0 eV.", "doubts": ["Some of these results are doubtful; see the notes after them."], "energies_eV": {"heaped less flat, for the whole cluster (positive if flat is lower)": {"r²SCAN+rVV10": 1.86, "PBEsol": 1.91, "rev-vdW-DF2": 1.74, "HSE06+D3(BJ)": 2.02}, "binding per atom, against lone adatoms": {"r²SCAN+rVV10": 0.31, "PBEsol": 0.27, "rev-vdW-DF2": 0.2, "HSE06+D3(BJ)": 0.2}, "binding of the last atom, against a lone adatom": {"r²SCAN+rVV10": 0.61, "PBEsol": 0.55, "rev-vdW-DF2": 0.4, "HSE06+D3(BJ)": 0.41}, "energy per atom over the bulk metal": {"r²SCAN+rVV10": 1.57, "PBEsol": 1.67, "rev-vdW-DF2": 1.49}, "binding per atom, against free atoms": {"r²SCAN+rVV10": 4.54, "PBEsol": 4.74, "rev-vdW-DF2": 4.41, "HSE06+D3(BJ)": 4.26}}, "agreement_on_the_sign": {"heaped less flat, for the whole cluster (positive if flat is lower)": "all 4 methods agree", "binding per atom, against lone adatoms": "all 4 methods agree"}, "structures_in_r²SCAN+rVV10": {"surface_cell_ang": [[10.56, 0.0], [-4.69, 8.77]], "flat": {"shape": "a line", "raised_atoms": 0, "distances_between_neighbours_ang": [2.52], "each_atom's_nearest_in_the_slab_ang": ["N 2.09", "N 2.10"], "heights_over_the_clean_slab's_highest_atom_but_H_ang": [1.65, 1.66], "largest_move_of_a_slab_atom_but_H_ang": 0.24, "bader_charge_e": -0.74, "atoms'_Hirshfeld_moments_muB": [0.8, 0.8], "moment_of_the_cell_muB": 2.0, "highest_filled_and_lowest_empty_level_on_the_mesh_from_the_vacuum_eV": [-5.08, -4.02], "binding_within_the_cluster_lifted_off_and_frozen_eV": 3.3, "binding_of_that_frozen_cluster_to_the_slab_eV": 5.78, "distance_to_its_periodic_image_ang": 8.4, "atoms_from_its_middle_ang": ["Pt -1.11 -0.59 0.00", "Pt 1.11 0.59 0.00"], "nearest_slab_atoms_ang": ["N -0.78 -1.87 -1.62", "N 1.97 -0.40 -1.62", "Al 0.45 2.34 -1.63", "Al -2.22 0.92 -1.63", "Al 0.28 -0.55 -2.49", "N -0.59 1.09 -2.59", "Al 3.08 0.89 -2.45", "Al -2.48 -2.08 -2.45", "N 2.15 2.52 -2.50", "N -3.31 -0.40 -2.50"]}, "heaped": {"shape": "a line", "raised_atoms": 1, "distances_between_neighbours_ang": [2.33], "each_atom's_nearest_in_the_slab_ang": ["Al 3.89", "N 2.05"], "heights_over_the_clean_slab's_highest_atom_but_H_ang": [3.81, 1.93], "largest_move_of_a_slab_atom_but_H_ang": 0.19, "bader_charge_e": -0.4, "atoms'_Hirshfeld_moments_muB": [1.2, 0.7], "moment_of_the_cell_muB": 2.0, "highest_filled_and_lowest_empty_level_on_the_mesh_from_the_vacuum_eV": [-5.61, -4.57], "binding_within_the_cluster_lifted_off_and_frozen_eV": 3.69, "binding_of_that_frozen_cluster_to_the_slab_eV": 3.53, "distance_to_its_periodic_image_ang": 8.8, "atoms_from_its_middle_ang": ["Pt 0.33 -0.60 0.94", "Pt -0.33 0.60 -0.94"], "nearest_slab_atoms_ang": ["N -0.64 1.17 -2.88", "Al 0.25 -0.51 -2.94", "Al 0.48 2.43 -3.66", "Al -2.31 0.94 -3.66"]}}, "states_in_HSE06+D3(BJ)": {"flat": {"moment_of_the_cell_muB": 2.0, "highest_filled_and_lowest_empty_level_on_the_mesh_from_the_vacuum_eV": [-5.15, -3.5]}, "heaped": {"moment_of_the_cell_muB": 2.0, "highest_filled_and_lowest_empty_level_on_the_mesh_from_the_vacuum_eV": [-5.92, -4.02]}, "clean slab": {"band_edges_from_the_vacuum_on_a_2x2_mesh_through_Gamma_eV": [-6.3, -2.43]}, "D3's_part_of_heaped_less_flat_which_can_jump_with_coordination_eV": 0.36}, "lone_adatom": {"binding_against_the_free_atom_eV": {"r²SCAN+rVV10": 4.23, "PBEsol": 4.47, "rev-vdW-DF2": 4.21, "HSE06+D3(BJ)": 4.06}, "in_r²SCAN+rVV10": {"each_atom's_nearest_in_the_slab_ang": ["N 1.98"], "heights_over_the_clean_slab's_highest_atom_but_H_ang": [1.61], "largest_move_of_a_slab_atom_but_H_ang": 0.26, "bader_charge_e": -0.45, "atoms'_Hirshfeld_moments_muB": [0.0], "moment_of_the_cell_muB": 0.0, "highest_filled_and_lowest_empty_level_on_the_mesh_from_the_vacuum_eV": [-5.36, -3.43]}}, "free_atom's_unpaired_electrons": {"r²SCAN+rVV10": 2.0, "PBEsol": 2.0, "rev-vdW-DF2": 2.0, "HSE06+D3(BJ)": 2.0}, "bulk_metal_cohesive_energy_eV": {"r²SCAN+rVV10": 6.11, "PBEsol": 6.41, "rev-vdW-DF2": 5.9}, "clean_slab_in_r²SCAN+rVV10": {"band_edges_from_the_vacuum_on_a_2x2_mesh_through_Gamma_eV": [-5.83, -2.68]}, "notes_on_the_results": {"doubts": ["The program questioned the state or energy of the free atom in PBEsol (fractionally_occupied_shell) and the free atom in rev-vdW-DF2 (fractionally_occupied_shell)."]}, "run_times": ["relaxations with a learned potential, and not DFT, 5 runs (97 to 98 atoms): 1 to 15 s each on one shared H100.", "search for a cluster's structures on the learned potential PET-MAD-S v1.6.0, 2 runs (97 to 98 atoms): 263 to 531 s each on 8 vCPUs (AMD EPYC).", "search for a cluster's structures on the learned potential PET-OMat-S v1.0.0, 2 runs (97 to 98 atoms): 233 to 493 s each on 8 vCPUs (AMD EPYC).", "r²SCAN+rVV10 points of a first look at a cluster, in the DFT code, 10 runs (97 to 98 atoms): 51 to 389 s each on 8 vCPUs (AMD EPYC, AMD EPYC 9755, Intel Xeon).", "r²SCAN+rVV10 points of a first look at a cluster (first steps chosen on PET-MAD-S v1.6.0, corrected to them), in the DFT code, 4 runs (97 to 98 atoms): 88 to 153 s each on 8 vCPUs (AMD EPYC, Intel Xeon).", "r²SCAN+rVV10 points of a first look at a cluster (first steps chosen on PET-OMat-S v1.0.0, corrected to them), in the DFT code, 6 runs (97 to 98 atoms): 75 to 172 s each on 8 vCPUs (AMD EPYC, AMD EPYC 9755).", "r²SCAN+rVV10 points that relax a cluster, in the DFT code (98 atoms): 117 s on 8 vCPUs (AMD EPYC).", "r²SCAN+rVV10 points that relax a cluster (first steps chosen on PET-OMat-S v1.0.0, corrected to them), in the DFT code, 2 runs (98 atoms): 358 to 392 s each on 8 vCPUs (AMD EPYC, AMD EPYC 9755).", "r²SCAN+rVV10 points that relax a cluster, with the search for lower states, in the DFT code, 3 runs (97 to 98 atoms): 260 to 530 s each on 16 vCPUs (AMD EPYC, AMD EPYC 9755, Intel Xeon).", "PBEsol points that relax a cluster, with the search for lower states, in the DFT code, 3 runs (97 to 98 atoms): 108 to 208 s each on 16 vCPUs (AMD EPYC, Intel Xeon).", "rev-vdW-DF2 points that relax a cluster, with the search for lower states, in the DFT code, 3 runs (97 to 98 atoms): 137 to 308 s each on 16 vCPUs (AMD EPYC, AMD EPYC 9755, Intel Xeon).", "HSE06+D3(BJ) single point of a cluster on its slab, with the search for lower states, in the DFT code, 3 runs (97 to 98 atoms): 1,090 to 1,474 s each on 32 vCPUs (AMD EPYC 9755, Intel Xeon).", "r²SCAN+rVV10 single points of a cluster lifted off its slab, with the search for lower states, in the DFT code, 2 runs (2 atoms): 78 to 368 s each on 8 vCPUs (AMD EPYC, Intel Xeon).", "r²SCAN+rVV10 relaxation of a clean slab (96 atoms): 105 s on 16 vCPUs (AMD EPYC).", "test of whether clusters break a slab's bonds, on the learned potential PET-MAD-S v1.6.0 (100 atoms): 169 s on 4 vCPUs (AMD EPYC).", "test of whether clusters break a slab's bonds, on the learned potential PET-OMat-S v1.0.0 (100 atoms): 97 s on 4 vCPUs (AMD EPYC).", "drawing of a cluster's random starts, 14 runs (97 to 102 atoms): 2 to 3 s each on 4 vCPUs (AMD EPYC).", "PBEsol relaxation of a clean slab, 2 runs (96 atoms): 12 to 35 s each on 16 vCPUs (AMD EPYC).", "rev-vdW-DF2 relaxation of a clean slab, 2 runs (96 atoms): 19 to 56 s each on 16 vCPUs (AMD EPYC).", "r²SCAN+rVV10 single point of a clean slab, with the search for lower states, in the DFT code (96 atoms): 64 s on 16 vCPUs (AMD EPYC).", "r²SCAN+rVV10 states of a free atom in the DFT code (1 atoms): 323 s on 8 vCPUs (AMD EPYC).", "r²SCAN+rVV10 relaxation of a bulk metal in the DFT code (1 atoms): 10 s on 8 vCPUs (AMD EPYC).", "r²SCAN+rVV10 single point of a clean slab, for its band edges, in the DFT code (96 atoms): 10 s on one H200.", "PBEsol single point of a clean slab, with the search for lower states, in the DFT code (96 atoms): 61 s on 16 vCPUs (AMD EPYC).", "PBEsol states of a free atom in the DFT code (1 atoms): 22 s on 8 vCPUs (AMD EPYC).", "PBEsol relaxation of a bulk metal in the DFT code (1 atoms): 7 s on 8 vCPUs (AMD EPYC).", "rev-vdW-DF2 single point of a clean slab, with the search for lower states, in the DFT code (96 atoms): 62 s on 16 vCPUs (AMD EPYC).", "rev-vdW-DF2 states of a free atom in the DFT code (1 atoms): 52 s on 8 vCPUs (AMD EPYC).", "rev-vdW-DF2 relaxation of a bulk metal in the DFT code (1 atoms): 14 s on 8 vCPUs (AMD EPYC).", "HSE06+D3(BJ) single point of a clean slab, with the search for lower states, in the DFT code (96 atoms): 27 s on one H200.", "HSE06+D3(BJ) states of a free atom in the DFT code (1 atoms): 70 s on 8 vCPUs (AMD EPYC).", "HSE06+D3(BJ) single point of a clean slab, for its band edges, in the DFT code (96 atoms): 9 s on one H100."]}